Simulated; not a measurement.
{"subject": "Diffusion of N as an interstitial along the coincidence interface of tetragonal MoSi2(110) with Ru(0001)", "series": ["Interstitials diffusing along the coincidence interface of tetragonal MoSi2(110) with Ru(0001), in which the moving element changes", "Diffusion of N as an interstitial along interfaces of MoSi2 (C11b), in which the liner or cap changes"], "method": "Plane-wave PAW r²SCAN, at a cutoff of 510 eV, with no spin–orbit coupling, zero-point energy, tunnelling or entropy. The periodic cell has 202 sites and one defect, 11.9 Å from its images. Its size is fixed, as are the atoms at its second interface, 13.5 Å away through the MoSi2 and 8.6 Å on the other side. The perfect crystal's cell has 81 sites, and meshes that are about as dense. The perfect crystal's lowest form was also relaxed in r²SCAN in a cell of 432 sites. That changes its lowest energy by -0.02 eV in r²SCAN, -0.02 eV in PBEsol and -0.03 eV in RPBE, and the segregation energies count from there. The perfect crystal's barriers are still the smaller cell's. A learned potential proposed the defect's forms and the hops between them, some of several atoms at once, from 4.5 Å into the MoSi2, where heights are negative, to 1.0 Å beyond the interface. The guest wasn't tried on the sites of the Ru or inside that, where it may lie lower. An optimiser of ours then relaxed on r²SCAN's forces the forms that might be lowest, and the forms and saddles of the lowest routes, aiming at 0.03 eV/Å, on 4 k-points and with a Gaussian smearing of 0.25 eV. Those runs had no spin. Hops in which atoms pass from site to site in a ring round the cell, or that take an antisite about half its width from the rest of the defect, were left out. Each relaxed hop was traced from end to end, in steps that move no atom by more than about 1 Å, so a short one may have no points but its ends and its top. No frequencies were calculated. Each energy is a single point on 21 k-points, with a search for lower electronic states, extrapolated from a smearing of 0.15 eV. There the program solves a few k-points and interpolates to the rest, and the search's trials take a coarser mesh. The other methods are such single points on r²SCAN's deciding structures, on 21 k-points, scaled to their own volume of MoSi2: PBEsol (480 eV, lengths × 0.9978) and RPBE (480 eV, lengths × 1.0101). Lengths, charges and moments are r²SCAN's. A route is a chain of hops that carries N on without end, at least partly along the named direction, and its migration barrier is its highest point over that defect's lowest form. Each migration barrier counts from the lowest state in its own cell, so where the interface binds the mover it can have a higher one than the crystal and still carry more.", "known_errors": "In random cases without a gap, a second search, twice as hard and on another potential, changed the easiest direction's value by 0.03 eV on average (2% of the mean value), and by over 0.1 eV in 4 of 32, and the other direction's by 0.02 eV on average (1% of the mean value), and by over 0.1 eV in 3 of 32. In tests, mostly of metals' grain boundaries, a new search in a cell of about twice the area changed the easiest direction's value by 0.15 eV on average (8% of the mean value), and by over 0.1 eV in 7 of 12, and the other direction's by 0.13 eV on average (6% of the mean value), and by over 0.1 eV in 3 of 11. One ordered boundary or interface at 0 K isn't a real one, which is more disordered and has many routes. In MoSi2 and WSi2 a defect's energy can converge slowly with the cell's size. So a weak binding's sign may differ at a lower coverage. ", "lab_check": "This sort missed its lab check, of activation energies along wires' interfaces. Differences between liners or caps were off by 0.39 eV, or 128% of their measured size. Real liners and caps are often amorphous, and ours are crystals.", "clean_interface": {"method": "r²SCAN", "surface_cells_of_wire_and_partner": [7, 19], "angle_between_their_shortest_lattice_vectors_deg": 4.2, "wire_strain_percent": 0, "partner_principal_strains_percent": [1.6, 1.3], "wire_thickness_A": 13.5, "partner_thickness_A": 8.6, "wire_atoms_in_a_full_layer": 21, "wire_atoms_added_at_the_interface": 0, "wires_outer_layers": [{"atoms": 21, "spacing_from_the_partners_first_layer_A": 2.22}], "pairs_across_the_interface": {"Mo-Ru": {"shortest_A": 2.49, "within_3.6_A": {"pairs_per_nm2": 21.8, "mean_A": 2.98}}, "Si-Ru": {"shortest_A": 2.32, "within_3.08_A": {"pairs_per_nm2": 26.6, "mean_A": 2.64}}}, "work_of_separation_J_m2": 4.24, "work_of_parting_one_layer_within_the_wire_J_m2": 3.73, "found_by": "learned potentials' searches over translations and the number of the wire's formula units, with the lowest forms relaxed in r²SCAN. The orientation and termination were chosen, and the interface was kept sharp."}, "in_the_perfect_crystal": [{"defect": "N as an interstitial", "searched": {"PET-MAD": {"starts": 30, "forms": 3, "paths": 164}, "r²SCAN": {"forms": 2, "paths": 9, "further_tops_looked_at": 11}}, "forms": [{"form": "A", "N": {"neighbours_A": {"Si": [1.75, 1.76], "Mo": [2.05, 2.05]}, "next_atom_beyond_those_A": 2.48, "Voronoi_volume_A3": 8.5, "Bader_charge_e": -2.16}, "over_the_lowest_form_eV": {"r²SCAN": 0.0}}, {"form": "B", "N": {"neighbours_A": {"Si": [1.72, 1.72], "Mo": [1.97]}, "next_atom_beyond_those_A": 2.34, "Voronoi_volume_A3": 9.6, "Bader_charge_e": -2.12}, "over_the_lowest_form_eV": {"r²SCAN": 0.49}}], "main_hops": [{"hop": 1, "between_forms": ["B", "B"], "atoms_that_move_A": [["N", 0.82]], "N_at_the_top": {"neighbours_A": {"Si": [1.72, 1.72], "Mo": [2.03, 2.03]}, "next_atom_beyond_those_A": 2.87, "Voronoi_volume_A3": 9.4, "Bader_charge_e": -2.11}, "top_over_its_two_ends_eV": {"r²SCAN": [0.21, 0.21]}, "top_over_the_lowest_form_eV": {"r²SCAN": 0.7}}, {"hop": 2, "between_forms": ["A", "B"], "atoms_that_move_A": [["N", 1.56]], "N_at_the_top": {"neighbours_A": {"Si": [1.73, 1.89], "Mo": [1.97, 1.97]}, "next_atom_beyond_those_A": 2.48, "Voronoi_volume_A3": 9.0, "Bader_charge_e": -2.01}, "top_over_its_two_ends_eV": {"r²SCAN": [0.96, 0.47]}, "top_over_the_lowest_form_eV": {"r²SCAN": 0.96}}], "lowest_route_in_any_direction": {"hops_in_a_repeat": 3, "repeat_A": 3.2, "highest_hop": 2, "migration_barrier_eV": {"r²SCAN": 0.96, "PBEsol": 0.94, "RPBE": 0.87}}}], "at_the_interface": [{"defect": "N as an interstitial", "searched": {"PET-MAD": {"starts": 224, "forms": 110, "paths": 740}, "r²SCAN": {"forms": 19, "paths": 16, "further_tops_looked_at": 36}}, "forms": [{"form": "A", "N": {"height_A": 0.2, "neighbours_A": {"Si": [1.92], "Ru": [1.93, 1.94, 1.97], "Mo": [2.06]}, "next_atom_beyond_those_A": 2.68, "Voronoi_volume_A3": 8.8, "Bader_charge_e": -1.41}, "over_the_lowest_form_eV": {"r²SCAN": 0.0}}, {"form": "B", "N": {"height_A": 0.2, "neighbours_A": {"Si": [1.92], "Ru": [1.93, 1.95, 1.98], "Mo": [2.06]}, "next_atom_beyond_those_A": 2.64, "Voronoi_volume_A3": 8.8, "Bader_charge_e": -1.41}, "over_the_lowest_form_eV": {"r²SCAN": 0.0}}, {"form": "C", "N": {"height_A": 0.44, "neighbours_A": {"Ru": [1.92, 1.92, 1.93], "Mo": [2.03], "Si": [2.26]}, "next_atom_beyond_those_A": 2.8, "Voronoi_volume_A3": 9.6, "Bader_charge_e": -1.13}, "over_the_lowest_form_eV": {"r²SCAN": 0.33}}, {"form": "D", "N": {"height_A": 0.34, "neighbours_A": {"Ru": [1.92, 1.95, 1.95], "Mo": [2.02], "Si": [2.16]}, "next_atom_beyond_those_A": 2.73, "Voronoi_volume_A3": 9.4, "Bader_charge_e": -1.21}, "over_the_lowest_form_eV": {"r²SCAN": 0.34}}, {"form": "E", "N": {"height_A": 0.16, "neighbours_A": {"Si": [1.76], "Ru": [1.93, 1.99, 2.03]}, "next_atom_beyond_those_A": 2.32, "Voronoi_volume_A3": 9.0, "Bader_charge_e": -1.54}, "over_the_lowest_form_eV": {"r²SCAN": 0.44}}, {"form": "F", "N": {"height_A": 0.17, "neighbours_A": {"Si": [1.83], "Ru": [1.91, 2.0, 2.03]}, "next_atom_beyond_those_A": 2.26, "Voronoi_volume_A3": 9.0, "Bader_charge_e": -1.49}, "over_the_lowest_form_eV": {"r²SCAN": 0.6}}, {"form": "G", "N": {"height_A": 0.08, "neighbours_A": {"Si": [1.83, 2.32], "Ru": [1.92, 2.05, 2.07], "Mo": [2.23]}, "next_atom_beyond_those_A": 3.03, "Voronoi_volume_A3": 9.0, "Bader_charge_e": -1.53}, "over_the_lowest_form_eV": {"r²SCAN": 0.68}}, {"form": "H", "N": {"height_A": 0.08, "neighbours_A": {"Si": [1.85, 2.18], "Ru": [2.0, 2.02, 2.06], "Mo": [2.15]}, "next_atom_beyond_those_A": 3.09, "Voronoi_volume_A3": 8.8, "Bader_charge_e": -1.6}, "over_the_lowest_form_eV": {"r²SCAN": 0.75}}], "main_hops": [{"hop": 1, "between_forms": ["F", "D"], "atoms_that_move_A": [["N", 1.41]], "N_at_the_top": {"height_A": 0.19, "neighbours_A": {"Ru": [1.9, 1.91], "Mo": [2.04], "Si": [2.09]}, "next_atom_beyond_those_A": 2.32, "Voronoi_volume_A3": 9.1, "Bader_charge_e": -1.32}, "top_over_its_two_ends_eV": {"r²SCAN": [0.81, 1.07]}, "top_over_the_lowest_form_eV": {"r²SCAN": 1.4}}, {"hop": 2, "between_forms": ["G", "C"], "atoms_that_move_A": [["N", 1.41]], "N_at_the_top": {"height_A": 0.29, "neighbours_A": {"Ru": [1.86, 1.9], "Mo": [2.06], "Si": [2.13]}, "next_atom_beyond_those_A": 2.41, "Voronoi_volume_A3": 9.2, "Bader_charge_e": -1.22}, "top_over_its_two_ends_eV": {"r²SCAN": [0.81, 1.16]}, "top_over_the_lowest_form_eV": {"r²SCAN": 1.48}}, {"hop": 3, "between_forms": ["B", "H"], "atoms_that_move_A": [["N", 1.64]], "N_at_the_top": {"height_A": -0.02, "neighbours_A": {"Si": [1.73], "Ru": [1.93, 1.96]}, "next_atom_beyond_those_A": 2.25, "Voronoi_volume_A3": 9.2, "Bader_charge_e": -1.59}, "top_over_its_two_ends_eV": {"r²SCAN": [1.51, 0.76]}, "top_over_the_lowest_form_eV": {"r²SCAN": 1.51}}, {"hop": 4, "between_forms": ["E", "F"], "atoms_that_move_A": [["N", 2.63]], "N_at_the_top": {"height_A": -0.05, "neighbours_A": {"Si": [1.72, 2.23], "Ru": [1.95, 2.04, 2.23], "Mo": [2.16]}, "next_atom_beyond_those_A": 2.98, "Voronoi_volume_A3": 8.7, "Bader_charge_e": -1.7}, "top_over_its_two_ends_eV": {"r²SCAN": [1.2, 1.04]}, "top_over_the_lowest_form_eV": {"r²SCAN": 1.64}}], "lowest_route_along_[-111]": {"hops_in_a_repeat": 9, "repeat_A": {"[-111]": 11.28, "the normal to [-111]": 3.92}, "highest_hop": 4, "migration_barrier_eV": {"r²SCAN": 1.64, "PBEsol": 1.63, "RPBE": 1.52}}, "lowest_route_along_the_normal_to_[-111]": {"hops_in_a_repeat": 9, "repeat_A": {"[-111]": 11.28, "the normal to [-111]": 3.92}, "highest_hop": 4, "migration_barrier_eV": {"r²SCAN": 1.64, "PBEsol": 1.63, "RPBE": 1.52}}}], "result": {"in the perfect crystal": {"migration_barrier_eV": {"r²SCAN": 0.96, "PBEsol": 0.94, "RPBE": 0.87}}, "along [-111]": {"migration_barrier_eV": {"r²SCAN": 1.64, "PBEsol": 1.63, "RPBE": 1.52}}, "along the normal to [-111]": {"migration_barrier_eV": {"r²SCAN": 1.64, "PBEsol": 1.63, "RPBE": 1.52}}, "segregation_energy_eV_negative_if_bound": {"r²SCAN": -2.52, "PBEsol": -2.4, "RPBE": -2.19}, "easiest_top_over_the_lowest_state_in_the_perfect_crystal_eV": {"r²SCAN": -0.88, "PBEsol": -0.78, "RPBE": -0.67}, "easiest_direction_less_the_perfect_crystal_eV": {"r²SCAN": 0.68, "PBEsol": 0.69, "RPBE": 0.65}, "agreement": "The methods agree on the sign. In r²SCAN, PBEsol and RPBE the migration barrier is higher along the interface. They span 0.04 eV, or 6% of the largest.", "with_the_segregation_energy_counted": {"about": "That difference plus the segregation energy is the change in the activation energy of the flux that this defect carries, while it's dilute and in equilibrium with the perfect crystal. A strongly bound one soon fills its sites, and then gains less. Another defect may carry more.", "easiest_direction_less_the_perfect_crystal_eV": {"r²SCAN": -1.84, "PBEsol": -1.71, "RPBE": -1.54}, "agreement": "The methods agree on the sign. In r²SCAN, PBEsol and RPBE that flux has a lower activation energy along the interface. They span 0.30 eV, or 16% of the largest."}, "log10_rates": {"about": "The common logarithm of (kT/h) exp(−E/kT), per second, with that migration barrier as E. The prefactor is assumed, and entropies and correlation are left out, so it may be off by a few powers of ten. It's for a defect that is already there.", "at_100_C": {"easiest direction": {"r²SCAN": -9.3, "PBEsol": -9.1, "RPBE": -7.6, "spread": 1.7}, "perfect crystal": {"r²SCAN": -0.1, "PBEsol": 0.2, "RPBE": 1.1, "spread": 1.2}}, "at_400_C": {"easiest direction": {"r²SCAN": 0.9, "PBEsol": 0.9, "RPBE": 1.8, "spread": 0.9}, "perfect crystal": {"r²SCAN": 6.0, "PBEsol": 6.1, "RPBE": 6.6, "spread": 0.6}}}}, "structures": {"of": "N as an interstitial, at the interface, relaxed in r²SCAN", "cell_A": [[11.2827, 3.9183, 0.0], [2.2264, 11.755, 0.0], [-0.1415, 0.4858, 22.0889]], "interface_at_z_A": 11.04, "symbols": "Mo Si Si Mo Si Si Mo Si Si Mo Si Si Mo Si Si Mo Si Si Mo Si Si Ru Ru Ru Ru Ru Ru Ru Ru Ru Ru Ru Ru Ru Ru Ru Ru Ru Ru Ru Mo Si Si Mo Si Si Mo Si Si Mo Si Si Mo Si Si Mo Si Si Mo Si Si Mo Si Si Mo Si Si Mo Si Si Mo Si Si Mo Si Si Mo Si Si Mo Si Si Mo Si Si Mo Si Si Mo Si Si Mo Si Si Mo Si Si Mo Si Si Mo Si Si Mo Si Si Mo Si Si Mo Si Si Mo Si Si Mo Si Si Mo Si Si Mo Si Si Mo Si Si Mo Si Si Mo Si Si Mo Si Si Mo Si Si Mo Si Si Mo Si Si Ru Ru Ru Ru Ru Ru Ru Ru Ru Ru Ru Ru Ru Ru Ru Ru Ru Ru Ru Ru Ru Ru Ru Ru Ru Ru Ru Ru Ru Ru Ru Ru Ru Ru Ru Ru Ru Ru Ru Ru Ru Ru Ru Ru Ru Ru Ru Ru Ru Ru Ru Ru Ru Ru Ru Ru Ru N", "lowest_form_A": [[2.5, 11.25, 20.72], [4.72, 12.71, 20.68], [0.22, 2.16, 20.59], [2.5, 3.48, 20.75], [4.75, 4.82, 20.56], [2.54, 6.05, 20.6], [7.04, 3.48, 20.78], [9.34, 4.8, 20.55], [7.06, 5.98, 20.79], [4.81, 7.43, 20.72], [7.12, 8.63, 20.69], [4.74, 10.0, 20.6], [9.29, 7.38, 20.77], [11.5, 8.68, 20.88], [9.27, 10.03, 20.61], [6.96, 11.34, 20.73], [9.26, 12.56, 20.56], [4.84, 2.19, 20.78], [11.53, 11.27, 20.73], [2.46, 8.65, 20.67], [11.45, 14.01, 20.78], [3.4, 9.28, 18.56], [11.99, 13.38, 18.61], [1.87, 7.05, 18.46], [3.05, 4.6, 18.41], [10.33, 11.2, 18.42], [11.6, 8.72, 18.48], [1.46, 2.29, 18.46], [7.72, 11.38, 18.33], [8.82, 8.96, 18.47], [10.04, 6.39, 18.44], [2.12, 11.88, 18.35], [6.13, 9.22, 18.63], [7.29, 6.72, 18.57], [8.41, 4.15, 18.4], [4.52, 6.76, 18.34], [5.79, 4.34, 18.43], [9.2, 13.72, 18.43], [4.15, 2.09, 18.53], [4.85, 11.59, 18.59], [3.77, 8.86, 0.86], [6.01, 10.17, 0.84], [3.74, 11.46, 0.84], [6.0, 12.79, 0.87], [6.06, 2.35, 0.89], [3.78, 3.64, 0.86], [10.53, 12.76, 0.88], [12.8, 14.09, 0.87], [8.3, 3.64, 0.86], [6.03, 4.95, 0.89], [8.3, 6.25, 0.88], [6.03, 7.56, 0.86], [10.56, 4.94, 0.89], [1.52, 2.34, 0.87], [10.52, 7.54, 0.92], [8.27, 8.88, 0.87], [10.54, 10.18, 0.86], [8.26, 11.48, 0.84], [1.53, 4.95, 0.88], [3.79, 6.26, 0.83], [1.5, 7.55, 0.86], [4.89, 6.91, 3.13], [7.16, 8.23, 3.12], [4.87, 9.51, 3.12], [7.14, 10.83, 3.13], [9.4, 12.14, 3.12], [7.12, 13.44, 3.13], [11.66, 10.83, 3.13], [2.65, 8.22, 3.12], [11.64, 13.43, 3.12], [7.17, 2.99, 3.14], [9.43, 4.3, 3.12], [7.14, 5.6, 3.12], [2.62, 10.82, 3.13], [4.88, 12.14, 3.12], [0.38, 1.68, 3.12], [9.41, 6.91, 3.14], [11.68, 8.23, 3.14], [9.39, 9.52, 3.12], [2.64, 2.99, 3.13], [4.91, 4.31, 3.13], [2.63, 5.6, 3.14], [6.02, 4.96, 5.39], [8.29, 6.27, 5.39], [6.0, 7.56, 5.39], [8.27, 8.87, 5.38], [10.54, 10.19, 5.39], [8.25, 11.48, 5.38], [1.5, 4.96, 5.39], [3.76, 6.27, 5.38], [1.49, 7.56, 5.39], [10.52, 12.8, 5.38], [12.79, 14.1, 5.38], [8.28, 3.65, 5.38], [3.75, 8.87, 5.39], [6.02, 10.19, 5.38], [3.74, 11.48, 5.39], [10.54, 4.95, 5.39], [1.52, 2.35, 5.4], [10.52, 7.56, 5.4], [5.99, 12.79, 5.38], [6.04, 2.36, 5.38], [3.75, 3.65, 5.4], [7.16, 3.02, 7.64], [9.44, 4.32, 7.67], [7.15, 5.61, 7.66], [9.41, 6.91, 7.65], [11.65, 8.22, 7.66], [9.38, 9.53, 7.64], [2.62, 3.01, 7.65], [4.89, 4.32, 7.65], [2.6, 5.6, 7.69], [11.64, 10.84, 7.65], [2.63, 8.22, 7.66], [11.63, 13.44, 7.62], [4.87, 6.91, 7.64], [7.16, 8.23, 7.61], [4.88, 9.52, 7.65], [2.63, 10.83, 7.65], [4.87, 12.15, 7.67], [0.39, 1.7, 7.67], [7.12, 10.84, 7.62], [9.37, 12.15, 7.64], [7.08, 13.43, 7.59], [10.48, 12.81, 9.84], [12.71, 14.08, 9.84], [8.35, 3.81, 10.02], [10.6, 4.95, 9.87], [1.53, 2.35, 10.01], [10.43, 7.64, 9.93], [6.0, 12.85, 9.87], [8.17, 14.12, 9.7], [3.75, 3.73, 9.94], [1.45, 4.93, 9.89], [3.73, 6.3, 10.04], [1.53, 7.52, 10.04], [6.02, 4.98, 9.88], [8.27, 6.27, 10.01], [6.04, 7.59, 9.74], [3.76, 8.87, 9.87], [6.02, 10.17, 10.04], [3.76, 11.38, 9.93], [8.25, 8.88, 9.84], [10.48, 10.3, 9.85], [8.14, 11.43, 10.0], [2.13, 10.23, 12.09], [10.73, 14.36, 12.17], [11.81, 11.88, 12.19], [1.76, 5.56, 12.28], [9.11, 11.94, 12.21], [10.28, 9.52, 12.04], [11.44, 7.03, 11.99], [6.36, 12.18, 12.26], [7.51, 9.83, 12.19], [8.74, 7.28, 12.15], [9.86, 4.87, 12.29], [4.83, 10.02, 12.18], [5.96, 7.51, 12.15], [7.24, 5.08, 12.21], [3.23, 7.73, 12.22], [4.42, 5.28, 12.17], [5.52, 2.9, 12.06], [2.88, 3.04, 12.05], [3.65, 12.49, 12.01], [3.38, 9.33, 14.29], [11.97, 13.45, 14.27], [1.83, 7.08, 14.35], [3.01, 4.55, 14.27], [10.41, 11.11, 14.26], [11.58, 8.69, 14.24], [1.48, 2.31, 14.25], [7.66, 11.37, 14.32], [8.85, 8.9, 14.28], [10.06, 6.47, 14.26], [2.19, 11.8, 14.24], [6.09, 9.11, 14.26], [7.3, 6.67, 14.26], [8.46, 4.15, 14.33], [4.57, 6.85, 14.25], [5.78, 4.35, 14.27], [9.17, 13.68, 14.28], [4.21, 2.1, 14.24], [4.9, 11.6, 14.27], [2.08, 10.22, 16.38], [10.66, 14.3, 16.38], [11.79, 11.87, 16.37], [1.71, 5.47, 16.38], [9.1, 12.08, 16.28], [10.26, 9.57, 16.38], [11.47, 7.12, 16.38], [6.32, 12.28, 16.39], [7.51, 9.78, 16.36], [8.73, 7.34, 16.36], [9.9, 4.87, 16.29], [4.8, 10.01, 16.38], [5.99, 7.55, 16.39], [7.17, 5.12, 16.4], [3.28, 7.77, 16.36], [4.46, 5.23, 16.28], [5.6, 2.78, 16.37], [2.91, 2.99, 16.34], [3.61, 12.48, 16.35], [9.2, 13.62, 11.24]], "top_of_the_easiest_route_A": [[2.5, 11.25, 20.72], [4.72, 12.71, 20.68], [0.22, 2.16, 20.59], [2.5, 3.48, 20.75], [4.75, 4.82, 20.56], [2.54, 6.05, 20.6], [7.04, 3.48, 20.78], [9.34, 4.8, 20.55], [7.06, 5.98, 20.79], [4.81, 7.43, 20.72], [7.12, 8.63, 20.69], [4.74, 10.0, 20.6], [9.29, 7.38, 20.77], [11.5, 8.68, 20.88], [9.27, 10.03, 20.61], [6.96, 11.34, 20.73], [9.26, 12.56, 20.56], [4.84, 2.19, 20.78], [11.53, 11.27, 20.73], [2.46, 8.65, 20.67], [11.45, 14.01, 20.78], [3.4, 9.28, 18.56], [11.99, 13.38, 18.61], [1.87, 7.05, 18.46], [3.05, 4.6, 18.41], [10.33, 11.2, 18.42], [11.6, 8.72, 18.48], [1.46, 2.29, 18.46], [7.72, 11.38, 18.33], [8.82, 8.96, 18.47], [10.04, 6.39, 18.44], [2.12, 11.88, 18.35], [6.13, 9.22, 18.63], [7.29, 6.72, 18.57], [8.41, 4.15, 18.4], [4.52, 6.76, 18.34], [5.79, 4.34, 18.43], [9.2, 13.72, 18.43], [4.15, 2.09, 18.53], [4.85, 11.59, 18.59], [3.78, 8.86, 0.86], [6.02, 10.17, 0.84], [3.76, 11.46, 0.84], [6.01, 12.79, 0.87], [6.07, 2.34, 0.89], [3.79, 3.64, 0.85], [10.54, 12.76, 0.87], [12.81, 14.08, 0.87], [8.31, 3.63, 0.86], [6.04, 4.95, 0.88], [8.32, 6.25, 0.88], [6.04, 7.56, 0.86], [10.57, 4.94, 0.88], [1.53, 2.33, 0.86], [10.53, 7.54, 0.91], [8.29, 8.88, 0.86], [10.55, 10.17, 0.85], [8.27, 11.47, 0.84], [1.54, 4.95, 0.88], [3.8, 6.26, 0.83], [1.51, 7.55, 0.86], [4.92, 6.91, 3.12], [7.18, 8.22, 3.11], [4.9, 9.51, 3.11], [7.16, 10.82, 3.12], [9.42, 12.13, 3.12], [7.14, 13.43, 3.12], [11.68, 10.82, 3.13], [2.67, 8.22, 3.11], [11.66, 13.42, 3.12], [7.19, 2.98, 3.13], [9.45, 4.3, 3.12], [7.16, 5.59, 3.12], [2.65, 10.82, 3.12], [4.91, 12.13, 3.12], [0.4, 1.67, 3.12], [9.43, 6.91, 3.13], [11.7, 8.22, 3.13], [9.41, 9.52, 3.12], [2.67, 2.99, 3.13], [4.93, 4.3, 3.13], [2.65, 5.6, 3.12], [6.06, 4.95, 5.37], [8.32, 6.26, 5.39], [6.04, 7.56, 5.35], [8.31, 8.87, 5.37], [10.57, 10.18, 5.39], [8.28, 11.47, 5.39], [1.53, 4.95, 5.38], [3.8, 6.26, 5.36], [1.52, 7.56, 5.37], [10.55, 12.78, 5.38], [12.82, 14.1, 5.38], [8.31, 3.64, 5.38], [3.79, 8.87, 5.37], [6.05, 10.18, 5.38], [3.77, 11.48, 5.38], [10.57, 4.95, 5.38], [1.55, 2.34, 5.39], [10.55, 7.55, 5.39], [6.03, 12.78, 5.38], [6.07, 2.34, 5.39], [3.78, 3.63, 5.38], [7.19, 3.01, 7.63], [9.46, 4.31, 7.67], [7.19, 5.6, 7.65], [9.44, 6.9, 7.65], [11.68, 8.21, 7.65], [9.42, 9.53, 7.65], [2.66, 2.99, 7.63], [4.95, 4.28, 7.61], [2.64, 5.58, 7.63], [11.7, 10.83, 7.64], [2.67, 8.23, 7.64], [11.66, 13.44, 7.61], [4.93, 6.92, 7.59], [7.21, 8.24, 7.6], [4.92, 9.53, 7.64], [2.66, 10.83, 7.63], [4.92, 12.14, 7.66], [0.42, 1.68, 7.67], [7.16, 10.84, 7.63], [9.42, 12.14, 7.65], [7.14, 13.43, 7.64], [10.53, 12.79, 9.82], [12.73, 14.13, 9.82], [8.33, 3.7, 10.07], [10.62, 4.93, 9.88], [1.55, 2.34, 10.0], [10.48, 7.64, 9.92], [6.03, 12.84, 9.87], [8.35, 14.01, 9.83], [3.86, 3.63, 9.9], [1.54, 4.89, 9.85], [3.94, 6.2, 9.7], [1.52, 7.69, 9.96], [6.05, 4.97, 9.85], [8.32, 6.23, 10.02], [6.09, 7.6, 9.75], [3.8, 8.89, 9.85], [6.08, 10.18, 10.06], [3.82, 11.39, 9.91], [8.3, 8.88, 9.85], [10.56, 10.29, 9.88], [8.24, 11.45, 10.04], [2.12, 10.25, 12.1], [10.59, 14.29, 12.19], [11.75, 11.9, 12.15], [1.71, 5.46, 12.42], [9.13, 12.11, 12.2], [10.26, 9.52, 12.08], [11.44, 7.06, 11.99], [6.37, 12.19, 12.26], [7.5, 9.84, 12.19], [8.72, 7.29, 12.15], [9.84, 4.86, 12.28], [4.79, 10.0, 12.18], [5.95, 7.52, 12.15], [7.22, 5.04, 12.2], [3.19, 7.79, 12.22], [4.43, 5.28, 12.22], [5.56, 2.87, 12.0], [2.89, 3.05, 12.02], [3.63, 12.49, 12.02], [3.36, 9.35, 14.3], [11.96, 13.45, 14.24], [1.8, 7.1, 14.37], [3.02, 4.52, 14.31], [10.38, 11.12, 14.23], [11.5, 8.66, 14.31], [1.48, 2.31, 14.25], [7.65, 11.37, 14.32], [8.82, 8.91, 14.28], [10.04, 6.45, 14.26], [2.17, 11.8, 14.24], [6.08, 9.11, 14.25], [7.29, 6.66, 14.25], [8.45, 4.15, 14.34], [4.55, 6.86, 14.26], [5.77, 4.36, 14.27], [9.13, 13.7, 14.25], [4.2, 2.09, 14.24], [4.89, 11.6, 14.27], [2.06, 10.22, 16.39], [10.64, 14.3, 16.37], [11.76, 11.89, 16.36], [1.7, 5.47, 16.39], [9.1, 12.1, 16.27], [10.24, 9.59, 16.39], [11.46, 7.11, 16.39], [6.32, 12.28, 16.38], [7.5, 9.78, 16.37], [8.72, 7.33, 16.36], [9.9, 4.87, 16.3], [4.79, 10.01, 16.38], [5.98, 7.55, 16.39], [7.17, 5.12, 16.38], [3.26, 7.78, 16.37], [4.46, 5.23, 16.29], [5.6, 2.78, 16.37], [2.9, 2.97, 16.36], [3.6, 12.48, 16.35], [2.81, 6.2, 10.99]]}, "run_times": ["search for forms and paths on the learned potential PET-MAD (203 atoms): 9,242 s on 16 vCPUs (Intel Xeon).", "r²SCAN relaxations of forms, paths and saddles in the DFT code, 17 runs (203 atoms): 17 to 182 s each on one H100.", "force constants on the learned potential PET-MAD, from which DFT's optimiser starts, 11 runs (203 atoms): 84 to 369 s each on 8 vCPUs (AMD EPYC, Intel Xeon).", "search for forms and paths on the learned potential PET-MAD, 25 runs (82 to 203 atoms): 4 to 2,396 s each on 8 vCPUs (AMD EPYC, Intel Xeon).", "r²SCAN single point, with a search for lower electronic states, in the DFT code, 15 runs (202 to 433 atoms): 50 to 118 s each on one H100.", "PBEsol stresses of the perfect crystal, for its lattice, in the DFT code (3 atoms): 20 s on 16 vCPUs (AMD EPYC).", "PBEsol single point, with a search for lower electronic states, in the DFT code, 6 runs (202 to 433 atoms): 28 to 38 s each on one H100.", "RPBE stresses of the perfect crystal, for its lattice, in the DFT code (3 atoms): 19 s on 16 vCPUs (AMD EPYC).", "RPBE single point, with a search for lower electronic states, in the DFT code, 6 runs (202 to 433 atoms): 32 to 40 s each on one H100.", "r²SCAN relaxations of forms, paths and saddles in the DFT code, 17 runs (82 atoms): 27 to 2,295 s each on 8 vCPUs (AMD EPYC, Intel Xeon).", "r²SCAN single point, with a search for lower electronic states, in the DFT code, 6 runs (81 to 82 atoms): 309 to 821 s each on 8 vCPUs (AMD EPYC, Intel Xeon).", "PBEsol single point, with a search for lower electronic states, in the DFT code, 4 runs (81 to 82 atoms): 153 to 336 s each on 8 vCPUs (AMD EPYC, Intel Xeon).", "RPBE single point, with a search for lower electronic states, in the DFT code, 4 runs (81 to 82 atoms): 123 to 181 s each on 8 vCPUs (AMD EPYC).", "r²SCAN relaxation (82 atoms): 100 s on 8 vCPUs (AMD EPYC).", "rev-vdW-DF2 stresses of the perfect crystal, for its lattice, in the DFT code (3 atoms): 36 s on 16 vCPUs (Intel Xeon).", "rev-vdW-DF2 single point, with a search for lower electronic states, in the DFT code, 2 runs (81 to 82 atoms): 142 to 218 s each on 8 vCPUs (AMD EPYC, Intel Xeon).", "r²SCAN relaxation (433 atoms): 20 s on one H100.", "rev-vdW-DF2 single point, with a search for lower electronic states, in the DFT code, 2 runs (432 to 433 atoms): 28 to 55 s each on one H100."]}